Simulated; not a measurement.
{"title": "Cl dissolved in W₂C, between its sites and at its vacancies", "series": ["Cl in conducting carbides, at vacancies", "Cl in conducting carbides, between the sites", "Light impurities in W₂C, at C vacancies", "Light impurities in W₂C, at W vacancies", "Light impurities in W₂C, between the sites"], "method": "Plane-wave PAW DFT in VASP 6.6.1, in a neutral periodic cell of the ideal crystal, of fixed size, with no spin–orbit coupling. The supercells have no spin, though PBEsol tested the guest's main structures for a moment. The learned potentials PET-OMat-S 1.0 and PET-MAD-S 1.6 proposed structures and shaped the optimiser's steps, and give none of the values. r²SCAN relaxed them with quicker settings: a coarse 2×2×2 k-mesh, a smearing of 0.2 eV, a cutoff of 400 eV, and softer PAW datasets, some with fewer semicore shells. Those also gave the guest's force constants, by central differences with the host held still. Its final energies are single points at 500 eV, with the recommended or harder datasets, on a 5×5×5 mesh in the coarse mesh's density (Harris's energy), extrapolated from a smearing of 0.1 eV to none. For those each structure was given any symmetry that it had within 0.1 Å, and stretched to those datasets' lattice, which was relaxed at 800 eV. r²SCAN+rVV10, PBEsol and RPBE gave single points at those structures on the coarse mesh, stretched to each one's own lattice (for r²SCAN+rVV10 only to first order, by the pressure), and take r²SCAN's correction for the mesh and its force constants. Each relaxed its own gases and elements.", "search": "Each potential relaxed the guest from starts all over the crystal and within 2.8 Å of each vacancy, and shook the lowest forms. Forms with a neighbour of another element in the vacancy, and the guest at that neighbour's site, were also sought. r²SCAN screened the unlike low ones by single points, and relaxed the likeliest. A lower form can be missed, and the guest meets no other defect or guest. Twenty random cases were searched again, harder and from another seed but with the same potentials. They gave no lower interstitial, and one trap that was 0.04 eV lower. ", "definitions": "A solution energy is that of putting one guest atom in the crystal, in the lowest form found, and is positive where that costs energy. It's static unless it has the zero-point energies, of the guest and the gas alone. At a vacancy the guest may take the empty site or lie beside it, and the removed atom joins its own pure element (diamond; body-centred cubic W), so those energies are lower in a crystal that is poor in that element, and the sites are not for one equilibrium. A binding energy is that gained when an interstitial guest meets a vacancy that is already there. A solubility is the guests per host atom in equilibrium with 1 bar of each named gas, for an ideal gas and guests that don't meet. Above about −2 it only says how far the guest's activity must fall for the solution to be dilute, and any compound that the guest forms with the host would cap it. Values at a temperature count the guest's own harmonic vibrations and its equivalent places, but not the host's vibrations, expansion, melting or changes of phase, which can be worth a decade or two. A relaxation volume is the defect's swelling of the crystal at a fixed shape: the rise in the cell's pressure times its volume, over the bulk modulus for an even scaling of the perfect crystal. A free crystal's can differ much where the crystal is anisotropic or its atoms shift under pressure, and a small one even in sign. The strain energy is roughly what the even swelling would release, and hasn't been taken off.", "known_errors": "We found no sound measurement for this sort of guest and host, so these values are unchecked. In tests, a still finer mesh moved solution and binding energies by up to 0.07 eV (6%) in eight cases, harder datasets at 600 eV by up to 0.04 eV (1%) in six, and a self-consistent density moved five solution energies by up to 0.03 eV (1%). Seventeen metals' vacancies were within 3% of a second program's. The fine mesh's own correction can be 0.6 eV (20 to 60%), so the other methods, which borrow it, aren't wholly independent. The cell's size wasn't tested. Relaxation volumes come from the coarse mesh, and were up to 12% off for five interstitials, and probably about 20% for copper's vacancy, though one doubtful test gave 50%.", "host": {"name": "W₂C", "structure": "ε-Fe₂N type, a hexagonal metal with half its octahedral holes filled", "space_group": "P-31m (162)", "r²SCAN lattice constants, Å": [5.234, 5.234, 4.748], "r²SCAN bulk modulus, under a uniform stretch with no relaxation, GPa": 356, "supercell": "108 sites, about 11 Å or more from their images", "formation energy, eV per atom": {"r²SCAN": -0.01, "r²SCAN+rVV10": -0.01, "PBEsol": -0.07, "RPBE": -0.04}, "r²SCAN mean Bader charges, e": {"W": 0.85, "C": -1.71}}, "forms": {"as an interstitial": {"solution energy, eV": {"from Cl₂ gas": {"static": {"r²SCAN": 5.28, "r²SCAN+rVV10": 5.08, "PBEsol": 5.21, "RPBE": 5.79}, "with zero-point energies": {"r²SCAN": 5.31, "r²SCAN+rVV10": 5.12, "PBEsol": 5.25, "RPBE": 5.82}}, "from HCl, leaving H₂": {"static": {"r²SCAN": 6.25, "r²SCAN+rVV10": 6.05, "PBEsol": 6.15, "RPBE": 6.7}, "with zero-point energies": {"r²SCAN": 6.25, "r²SCAN+rVV10": 6.05, "PBEsol": 6.15, "RPBE": 6.7}}}, "agreement": "r²SCAN, r²SCAN+rVV10, PBEsol and RPBE put the static solution energy from Cl₂ gas from 5.08 to 5.79 eV, a spread of 13% of r²SCAN's value.", "log₁₀ of the solubility in this form": {"under Cl₂": {"100 °C": {"r²SCAN": -77.3, "r²SCAN+rVV10": -74.7, "PBEsol": -76.4, "RPBE": -84.2}, "400 °C": {"r²SCAN": -45.3, "r²SCAN+rVV10": -43.9, "PBEsol": -44.9, "RPBE": -49.2}, "800 °C": {"r²SCAN": -30.4, "r²SCAN+rVV10": -29.5, "PBEsol": -30.1, "RPBE": -32.9}}, "under HCl and H₂": {"100 °C": {"r²SCAN": -90.6, "r²SCAN+rVV10": -87.9, "PBEsol": -89.2, "RPBE": -96.7}, "400 °C": {"r²SCAN": -52.9, "r²SCAN+rVV10": -51.4, "PBEsol": -52.1, "RPBE": -56.3}, "800 °C": {"r²SCAN": -35.3, "r²SCAN+rVV10": -34.4, "PBEsol": -34.9, "RPBE": -37.4}}}, "r²SCAN's lowest form": {"form": "The guest lies 2.11 Å from the nearest site, which is one of W.", "guest's nearest atoms' distances, Å": {"C": [2.49, 2.49, 2.95, 2.95, 2.95, 2.95, 2.95, 2.95], "W": [2.51, 2.51, 2.51, 2.51, 2.51, 2.51]}, "guest's Bader charge, e": -0.69, "guest's Bader volume, Å³": 13.4, "quanta of the guest's vibrations, meV": [31, 31, 38], "relaxation volume, Å³": 14.4, "strain energy of the fixed cell, eV": 0.17, "atoms around the guest (x y z from it, Å)": "C 0.00 0.00 -2.49; C 0.00 0.00 2.49; W 1.02 -1.76 1.47; W -2.03 0.00 1.47; W -1.02 -1.76 -1.47; W 1.02 1.76 1.47; W 2.03 0.00 -1.47; W -1.02 1.76 -1.47; C 2.55 1.47 0.00; C 0.00 2.95 0.00; C 0.00 -2.95 0.00; C -2.55 -1.47 0.00; C 2.55 -1.47 0.00; C -2.55 1.47 0.00"}}, "at the C vacancy": {"site": "C has 2 kinds of site, and its lowest vacancy found is on the Wyckoff site 2d alone, and on the site 1a with the guest, so the binding energy includes that move.", "lone vacancy's formation energy, eV": {"r²SCAN": 0.09, "r²SCAN+rVV10": 0.1, "PBEsol": 0.18, "RPBE": 0.08}, "solution energy, with the making of the vacancy, eV": {"from Cl₂ gas": {"static": {"r²SCAN": 4.38, "r²SCAN+rVV10": 4.23, "PBEsol": 4.59, "RPBE": 5.0}, "with zero-point energies": {"r²SCAN": 4.42, "r²SCAN+rVV10": 4.27, "PBEsol": 4.63, "RPBE": 5.04}}, "from HCl, leaving H₂": {"static": {"r²SCAN": 5.36, "r²SCAN+rVV10": 5.2, "PBEsol": 5.53, "RPBE": 5.91}, "with zero-point energies": {"r²SCAN": 5.36, "r²SCAN+rVV10": 5.21, "PBEsol": 5.53, "RPBE": 5.92}}}, "binding energy, eV": {"static": {"r²SCAN": 0.98, "r²SCAN+rVV10": 0.95, "PBEsol": 0.8, "RPBE": 0.87}, "with zero-point energies": {"r²SCAN": 0.98, "r²SCAN+rVV10": 0.95, "PBEsol": 0.8, "RPBE": 0.87}}, "agreement": "r²SCAN, r²SCAN+rVV10, PBEsol and RPBE put the static binding energy from 0.80 to 0.98 eV, a spread of 18% of r²SCAN's value.", "log₁₀ of the vacancies per host atom that would trap half of the guests": {"100 °C": {"r²SCAN": -14.1, "r²SCAN+rVV10": -13.7, "PBEsol": -11.7, "RPBE": -12.6}, "400 °C": {"r²SCAN": -8.2, "r²SCAN+rVV10": -8.0, "PBEsol": -6.8, "RPBE": -7.4}, "800 °C": {"r²SCAN": -5.4, "r²SCAN+rVV10": -5.3, "PBEsol": -4.6, "RPBE": -4.9}}, "in r²SCAN": {"form": "The guest lies 1.89 Å from the nearest site, which is one of W. Site with no atom of its own within 0.7 Å: C (1.9 Å from the guest).", "guest's nearest atoms' distances, Å": {"W": [2.39, 2.39, 2.39, 2.71, 2.71, 2.71], "C": [2.82, 3.01, 3.01, 3.01, 3.01, 3.01, 3.01]}, "guest's Bader charge, e": -0.76, "guest's Bader volume, Å³": 14.4, "quanta of the guest's vibrations, meV": [31, 39, 39], "relaxation volume, Å³": 11.2, "strain energy of the fixed cell, eV": 0.1, "atoms around the guest (x y z from it, Å)": "W -1.08 -1.88 -1.01; W 2.17 0.00 -1.01; W -1.08 1.88 -1.01; W 0.98 -1.69 1.89; W -1.95 0.00 1.89; W 0.98 1.69 1.89; C 0.00 0.00 2.82; C 2.57 1.48 0.47; C 0.00 2.97 0.47; C 0.00 -2.97 0.47; C -2.57 -1.49 0.47; C 2.57 -1.48 0.47; C -2.57 1.49 0.47"}}, "at the W vacancy": {"lone vacancy's formation energy, eV": {"r²SCAN": 1.37, "r²SCAN+rVV10": 1.54, "PBEsol": 1.87, "RPBE": 1.39}, "solution energy, with the making of the vacancy, eV": {"from Cl₂ gas": {"static": {"r²SCAN": 2.84, "r²SCAN+rVV10": 2.72, "PBEsol": 3.08, "RPBE": 3.4}, "with zero-point energies": {"r²SCAN": 2.89, "r²SCAN+rVV10": 2.77, "PBEsol": 3.12, "RPBE": 3.45}}, "from HCl, leaving H₂": {"static": {"r²SCAN": 3.82, "r²SCAN+rVV10": 3.69, "PBEsol": 4.01, "RPBE": 4.31}, "with zero-point energies": {"r²SCAN": 3.83, "r²SCAN+rVV10": 3.7, "PBEsol": 4.03, "RPBE": 4.33}}}, "binding energy, eV": {"static": {"r²SCAN": 3.81, "r²SCAN+rVV10": 3.91, "PBEsol": 4.01, "RPBE": 3.78}, "with zero-point energies": {"r²SCAN": 3.79, "r²SCAN+rVV10": 3.9, "PBEsol": 4.0, "RPBE": 3.76}}, "agreement": "r²SCAN, r²SCAN+rVV10, PBEsol and RPBE put the static binding energy from 3.78 to 4.01 eV, a spread of 6% of r²SCAN's value.", "log₁₀ of the vacancies per host atom that would trap half of the guests": {"100 °C": {"r²SCAN": -52.0, "r²SCAN+rVV10": -53.4, "PBEsol": -54.8, "RPBE": -51.6}, "400 °C": {"r²SCAN": -29.1, "r²SCAN+rVV10": -29.9, "PBEsol": -30.6, "RPBE": -28.9}, "800 °C": {"r²SCAN": -18.5, "r²SCAN+rVV10": -19.0, "PBEsol": -19.5, "RPBE": -18.4}}, "in r²SCAN": {"form": "The guest lies 1.0 Å from the nearest site, which is one of W. Sites with no atom of their own within 0.7 Å: W (1.0 Å from the guest), C (1.9 Å from the guest). An atom of C (2.7 Å from the guest) lies off the sites, or shares one.", "guest's nearest atoms' distances, Å": {"W": [2.35, 2.35, 2.4], "C": [2.73, 2.74, 2.74, 3.01, 3.01]}, "guest's Bader charge, e": -0.65, "guest's Bader volume, Å³": 14.8, "quanta of the guest's vibrations, meV": [41, 42, 46], "relaxation volume, Å³": 3.6, "strain energy of the fixed cell, eV": 0.01, "atoms around the guest (x y z from it, Å)": "W 0.75 -1.77 1.35; W -1.91 -0.24 1.35; W 0.93 1.62 1.51; C -0.92 -1.60 -2.00; C 1.70 -0.13 -2.14; C -0.97 1.41 -2.14; C 1.65 -0.14 2.51; C -0.95 1.36 2.51; W 2.62 1.35 -1.00; W -0.14 2.95 -1.00; W -2.76 1.45 -1.03; W 2.64 -1.67 -1.03; W -2.69 -1.67 -0.95; W -0.10 -3.17 -0.95; C 1.68 2.91 0.06"}}}, "run_times": ["a perfect crystal, relaxed in r²SCAN in VASP, 4 runs (1 to 9 atoms): 68 to 2,898 s each on 32 vCPUs (AMD EPYC).", "a perfect crystal, relaxed in PBEsol in VASP, 3 runs (1 to 9 atoms): 49 to 1,292 s each on 32 vCPUs (AMD EPYC, Intel Xeon).", "a perfect crystal, relaxed in RPBE in VASP, 3 runs (1 to 9 atoms): 35 to 845 s each on 32 vCPUs (AMD EPYC, Intel Xeon).", "a perfect crystal, relaxed in r²SCAN+rVV10 in VASP, 3 runs (1 to 9 atoms): 68 to 3,375 s each on 32 vCPUs (AMD EPYC, Intel Xeon).", "a reference gas, relaxed in r²SCAN in VASP, with its vibrations, 3 runs (2 atoms): 197 to 272 s each on 16 vCPUs (AMD EPYC).", "a reference gas, relaxed in PBEsol in VASP, with its vibrations, 3 runs (2 atoms): 118 to 195 s each on 16 vCPUs (AMD EPYC).", "a reference gas, relaxed in RPBE in VASP, with its vibrations, 3 runs (2 atoms): 90 to 118 s each on 16 vCPUs (AMD EPYC).", "a reference gas, relaxed in r²SCAN+rVV10 in VASP, with its vibrations, 3 runs (2 atoms): 550 to 918 s each on 16 vCPUs (AMD EPYC).", "single points in r²SCAN and r²SCAN+rVV10 in VASP, with Bader charges by critic2, and r²SCAN's levels on the fine mesh, 9 runs (107 to 109 atoms): 2,385 to 7,533 s each on 32 vCPUs (AMD EPYC, Intel Xeon).", "a PBEsol single point in VASP, on the coarse mesh, 9 runs (107 to 109 atoms): 502 to 1,292 s each on 16 vCPUs (AMD EPYC, Intel Xeon).", "a RPBE single point in VASP, on the coarse mesh, 9 runs (107 to 109 atoms): 739 to 1,452 s each on 16 vCPUs (AMD EPYC, Intel Xeon).", "a search for forms and paths with the learned potential PET-OMat-S 1.0, which only proposes structures (109 atoms): 1,529 s on 8 vCPUs (AMD EPYC).", "a search for forms and paths with the learned potential PET-MAD-S 1.6, which only proposes structures (109 atoms): 1,063 s on 8 vCPUs (AMD EPYC).", "the choice of the next runs, with any further paths from the learned potential PET-OMat-S 1.0, 9 runs: 3 to 269 s each on 4 vCPUs (AMD EPYC, Intel Xeon).", "a r²SCAN single point in VASP, to screen a proposed structure, 81 runs (107 to 109 atoms): 512 to 1,330 s each on 16 vCPUs (AMD EPYC, Intel Xeon).", "a r²SCAN relaxation in VASP, with the guest's force constants, 4 runs (108 to 109 atoms): 1,963 to 4,003 s each on 32 vCPUs (AMD EPYC, Intel Xeon).", "a r²SCAN search for a saddle in VASP, with the guest's force constants and a descent to its ends, 5 runs (109 atoms): 2,267 to 13,667 s each on 32 vCPUs (AMD EPYC, Intel Xeon).", "a r²SCAN search for a saddle in VASP, from an elastic band, with the guest's force constants and a descent to its ends (109 atoms): 19,102 s on 32 vCPUs (AMD EPYC).", "PBEsol single points in VASP, with and without spin, 4 runs (108 to 109 atoms): 1,336 to 2,964 s each on 16 vCPUs (AMD EPYC).", "a search for single sites' forms with the learned potential PET-MAD-S 1.6, which only proposes structures, 2 runs (107 atoms): 617 to 965 s each on 4 vCPUs (AMD EPYC).", "a search for single sites' forms with the learned potential PET-OMat-S 1.0, which only proposes structures, 2 runs (107 atoms): 486 to 820 s each on 4 vCPUs (AMD EPYC).", "a r²SCAN relaxation in VASP, 3 runs (107 atoms): 1,054 to 1,971 s each on 32 vCPUs (AMD EPYC).", "a search for the guest's forms at a vacancy with the learned potential PET-OMat-S 1.0, which only proposes structures, 4 runs (108 atoms): 228 to 316 s each on 8 vCPUs (AMD EPYC).", "a search for the guest's forms at a vacancy with the learned potential PET-MAD-S 1.6, which only proposes structures, 2 runs (108 atoms): 312 to 423 s each on 8 vCPUs (AMD EPYC)."]}